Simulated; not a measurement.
{"material": "P2₁/c Sr₂B₂O₅(001) on Pm-3m LaAlO₃(110)", "family": "junctions of semiconductors and insulators", "design": {"substrate": "LaAlO3 Pm-3m", "film": "Sr2B2O5", "fit": 1}, "method": "One abrupt interface between two stoichiometric slabs in vacuum, at 0 K, with the film strained to the substrate. Indices are on the axes of each space group's standard setting. Each crystal was relaxed beforehand in r²SCAN+rVV10 in VASP. The learned potential PET-MAD ranked its faces and endings, and with D3 chose the arrangement, and but for magnetic metals and some other magnets set the film's thinning and inner displacements and each slab's far face, which DFT holds as they are. r²SCAN+rVV10 in our DFT code (PAW, 480 eV, dipole correction) relaxed up to 6 Å on each side of the interface, and the same atoms of each slab alone, for up to three pairs of endings. The values are those of the pair with the highest work of separation less the cost of its two cuts, which is the potential's less what the bare slabs gain in DFT. Band edges are those of the unstrained bulk crystals in HSE06, plus any spin–orbit shift from r²SCAN in VASP, lined up by the atoms' potentials in each slab's middle, and followed to the interface along any field there.", "check_against_measurements": {"summary": "The valence offsets were compared with published measurements on 103 pairs, whatever face was measured, and the conduction offsets on 40, many of them derived from measured gaps. They were 0.91 and 0.93 eV off (root mean square). Half of the valence offsets were within 0.38 eV, but 19 missed by over 1 eV, and the worst by 3.9 eV. Sorted afterwards, those with a face that is said to be made neutral by a partly filled plane, or with a warning of a field, did no better than predicting no change, and those with a gap of over 6 eV were about 1.2 eV off. The work and the dipole are unchecked. About a fifth of the library was added after this comparison: most of its magnets, ordered alloys and semimetals, every crystal of over 24 atoms, and those with Pr, Nd or a noble gas.", "properties": {"valence offset": {"bar": "missed, with a mean error in a change of 0.92 eV, against a bar of 0.35 and 1.76 for predicting no change", "least_change_taken_as_resolved": "0.95 eV"}, "conduction offset": {"bar": "missed, with a mean error in a change of 0.70 eV, against a bar of 0.35 and 1.42 for predicting no change", "least_change_taken_as_resolved": "0.95 eV"}}}, "warnings": ["Only those faces of Sr₂B₂O₅ that have small cells were tried, so it may have one of lower energy.", "Nothing tests how far the two crystals would react in time, or whether this interface could be grown. Other faces, endings or oxygen contents can give very different values."], "caution": "Some of these results are doubtful; see the notes after them.", "substrate": {"formula": "LaAlO3", "space_group": "Pm-3m", "lattice_lengths_A": [3.775, 3.775, 3.775], "face": "(110)", "cells_in_the_ending": 1, "outer_planes_before_relaxing": "O, LaAlO at 1.3 Å, O₂ at 2.7 Å (the cut goes through a plane of O₂, and leaves it partly filled, with O)", "on_the_relaxed_bare_face": "each element's outermost atom lies at a depth of 0.0 Å for O, 0.9 Å for La and 1.1 Å for Al", "hse06_gap_eV": 4.87, "r2scan_rvv10_gap_without_spin_orbit_coupling_eV": 4.0, "spin_orbit_coupling_included": true, "bare_ionisation_energy_eV": 7.39, "bare_electron_affinity_eV": 2.52}, "film": {"formula": "Sr2B2O5", "space_group": "P2_1/c", "lattice_lengths_A": [7.723, 5.335, 11.824], "face": "(001)", "cells_in_the_ending": 1, "outer_planes_before_relaxing": "SrO₂, SrO at 0.4 Å, B₂O at 1.0 Å, O₂ at 2.0 Å", "on_the_relaxed_bare_face": "each element's outermost atom lies at a depth of 0.0 Å for O, 0.3 Å for Sr and 0.9 Å for B", "note": "The lattice lengths are the unstrained crystal's, and the bare levels the strained film's.", "hse06_gap_eV": 6.17, "r2scan_rvv10_gap_without_spin_orbit_coupling_eV": 4.93, "spin_orbit_coupling_included": true, "bare_ionisation_energy_eV": 6.16, "bare_electron_affinity_eV": -0.01}, "fit": "1 cell of Sr₂B₂O₅(001) on 2 of LaAlO₃(110), with [010] along [1-10], in 40.3 Å² and 142 atoms; the film is strained by +0.1% and −2.2% in the plane and +1.2% along its normal", "values": {"valence_offset_eV": -0.42, "conduction_offset_eV": 0.88, "work_of_separation_J_per_m2": 1.39, "shortest_distance_across_A": 2.41, "interface_dipole_eV": -1.65, "alignment": "straddling (type I), with the lower conduction edge in LaAlO₃ and the higher valence edge in LaAlO₃"}, "standard_errors": {}, "definitions": {"valence_offset_eV": "The film's valence edge less the substrate's.", "conduction_offset_eV": "The film's conduction edge less the substrate's.", "work_of_separation_J_per_m2": "The energy to part the interface into two relaxed slabs, with the film still strained.", "shortest_distance_across_A": "The shortest distance between an atom of the substrate and one of the film.", "interface_dipole_eV": "How far joining raises the film's levels against the substrate's, from where a common vacuum level puts them."}, "search": ["the learned potential PET-MAD, with D3's dispersion, relaxed 32 placings, and has a work of separation of 1.53 J/m² for this one", "LaAlO₃ ends, before relaxing and in one cell of its face, in O, LaAlO at 1.3 Å, O₂ at 2.7 Å (the cut goes through a plane of O₂, and leaves it partly filled, with O)", "Sr₂B₂O₅ ends, before relaxing and in one cell of its face, in SrO₂, SrO at 0.4 Å, B₂O at 1.0 Å, O₂ at 2.0 Å"], "other_endings": [], "bonding": "shortest distance across 2.41 Å (Sr–O, the film's atom first); contacts within 1.17 times their covalent radii and 0.7 Å of both atoms' shortest: Sr–O 5.0 per nm² at 2.41–2.43 Å, O–La 5.0 per nm² at 2.49–2.57 Å", "structure": {"cell_A": [[0.0, 5.338, 0.0], [-7.55, 0.0, 0.0], [0.0, 0.0, 56.0]], "symbols": "O La Al O O O La Al O O O La Al O O O La Al O O O La Al O O O La Al O O O La Al O O O La Al O O O La Al O O O La Al O O O La Al O O O La Al O O O La Al O O O La Al O O O Sr O O Sr B B O O O O B B Sr O O Sr O O Sr O O Sr B B O O O O B B Sr O O Sr O O Sr O O Sr B B O O O O B B Sr O O Sr O O Sr O O Sr B B O O O O B B Sr O O Sr O", "substrate_atoms": 70, "positions_from_the_learned_potential_A": [[-1.89, 4.32, 7.19], [-3.77, 5.28, 8.15], [-1.89, 2.82, 8.26], [-3.77, 2.53, 8.09], [-1.89, 1.28, 9.4], [-1.89, 3.9, 9.71], [-3.78, 2.65, 10.9], [-1.89, 0.0, 10.87], [-3.77, 0.02, 10.87], [-1.89, 4.06, 12.28], [-1.89, 1.38, 12.17], [-3.77, 0.0, 13.55], [-1.89, 2.67, 13.55], [-3.77, 2.67, 13.55], [-1.89, 1.33, 14.88], [-1.89, 4.0, 14.88], [-3.77, 2.67, 16.22], [-1.89, 0.0, 16.22], [-3.77, 0.0, 16.22], [-1.89, 4.0, 17.55], [-1.89, 1.33, 17.55], [-3.77, 0.0, 18.89], [-1.89, 2.67, 18.89], [-3.77, 2.67, 18.89], [-1.9, 1.39, 20.29], [-1.89, 4.07, 20.14], [-3.77, 2.67, 21.51], [-1.88, 5.33, 21.58], [-3.77, 0.0, 21.55], [-1.85, 3.86, 22.68], [-1.88, 1.15, 23.12], [-3.8, 5.26, 24.42], [-1.88, 2.75, 24.06], [-3.77, 2.58, 24.15], [-1.91, 4.06, 25.34], [-5.66, 4.32, 7.19], [-7.55, 5.28, 8.15], [-5.66, 2.82, 8.26], [-7.55, 2.53, 8.09], [-5.66, 1.28, 9.4], [-5.66, 3.9, 9.71], [-0.0, 2.65, 10.9], [-5.66, 0.0, 10.87], [-7.55, 0.02, 10.87], [-5.66, 4.06, 12.28], [-5.66, 1.38, 12.17], [0.0, 0.0, 13.55], [-5.66, 2.67, 13.55], [0.0, 2.67, 13.55], [-5.66, 1.33, 14.88], [-5.66, 4.0, 14.88], [0.0, 2.67, 16.22], [-5.66, 0.0, 16.22], [0.0, 0.0, 16.22], [-5.66, 4.0, 17.55], [-5.66, 1.33, 17.55], [0.0, 0.0, 18.89], [-5.66, 2.67, 18.89], [0.0, 2.67, 18.89], [-5.65, 1.4, 20.29], [-5.66, 4.08, 20.13], [-0.0, 2.66, 21.5], [-5.67, 5.33, 21.58], [-7.55, 0.04, 21.51], [-5.68, 3.84, 22.67], [-5.67, 1.14, 23.13], [-0.02, 5.28, 24.48], [-5.67, 2.74, 24.05], [-0.0, 2.53, 24.23], [-5.69, 4.05, 25.31], [-3.34, 4.17, 48.81], [-1.32, 0.42, 48.57], [-6.93, 4.41, 48.36], [-7.1, 2.01, 48.53], [-5.07, 0.6, 48.28], [-6.69, 3.16, 47.95], [-2.9, 3.37, 47.82], [-3.01, 2.02, 47.68], [-2.18, 4.14, 46.81], [-5.87, 2.93, 46.77], [-5.09, 5.1, 45.96], [-5.19, 3.75, 45.82], [-1.41, 3.94, 45.64], [-3.06, 1.13, 45.22], [-0.97, 5.09, 45.07], [-1.23, 2.74, 45.06], [-6.74, 1.36, 44.85], [-4.69, 3.04, 44.77], [-3.06, 0.4, 42.84], [-1.01, 4.04, 42.75], [-6.48, 0.08, 42.61], [-6.82, 2.41, 42.5], [-4.7, 3.79, 42.4], [-6.36, 1.25, 41.96], [-2.56, 1.13, 41.82], [-2.69, 2.47, 41.64], [-1.79, 0.33, 40.9], [-5.65, 1.42, 40.74], [-4.74, 4.62, 40.0], [-4.87, 0.62, 39.83], [-1.07, 0.5, 39.69], [-2.73, 3.3, 39.25], [-0.61, 4.68, 39.15], [-0.95, 1.68, 39.04], [-6.41, 3.06, 38.89], [-4.37, 1.36, 38.8], [-2.75, 4.03, 36.86], [-0.64, 0.4, 36.78], [-6.18, 4.36, 36.58], [-6.4, 2.02, 36.56], [-4.34, 0.63, 36.42], [-5.99, 3.18, 35.98], [-2.21, 3.29, 35.85], [-2.28, 1.95, 35.69], [-1.48, 4.11, 34.92], [-5.26, 2.98, 34.78], [-4.45, 5.14, 34.0], [-4.52, 3.8, 33.85], [-0.74, 3.92, 33.71], [-2.39, 1.12, 33.28], [-0.33, 5.08, 33.14], [-0.56, 2.73, 33.11], [-6.09, 1.36, 32.91], [-3.99, 3.07, 32.83], [-2.3, 0.28, 30.9], [-0.34, 4.0, 30.78], [-5.88, 0.1, 30.73], [-6.09, 2.42, 30.3], [-4.05, 3.88, 30.52], [-5.63, 1.19, 29.98], [-2.06, 1.16, 29.91], [-2.14, 2.51, 30.01], [-1.72, 0.69, 28.61], [-4.8, 1.16, 28.83], [-4.19, 4.3, 28.02], [-4.33, 0.28, 27.78], [-0.67, 0.15, 27.82], [-2.28, 2.82, 27.42], [-0.26, 4.24, 28.11], [-0.23, 0.96, 26.8], [-6.04, 2.8, 27.36], [-4.09, 0.98, 26.63]], "relaxed_positions_A": [[-1.89, 4.32, 7.19], [-3.77, 5.28, 8.15], [-1.89, 2.82, 8.26], [-3.77, 2.53, 8.09], [-1.89, 1.28, 9.4], [-1.89, 3.9, 9.71], [-3.78, 2.65, 10.9], [-1.89, 0.0, 10.87], [-3.77, 0.02, 10.87], [-1.89, 4.06, 12.28], [-1.89, 1.38, 12.17], [-3.77, 0.0, 13.55], [-1.89, 2.67, 13.55], [-3.77, 2.67, 13.55], [-1.89, 1.33, 14.88], [-1.89, 4.0, 14.88], [-3.77, 2.67, 16.22], [-1.89, 0.0, 16.22], [-3.77, 0.0, 16.22], [-1.89, 4.0, 17.55], [-1.89, 1.33, 17.55], [-3.77, 0.0, 18.89], [-1.89, 2.67, 18.89], [-3.77, 2.67, 18.89], [-1.9, 1.4, 20.3], [-1.89, 4.07, 20.15], [-3.77, 2.66, 21.52], [-1.88, 5.33, 21.59], [-3.77, 0.01, 21.57], [-1.85, 3.86, 22.71], [-1.89, 1.16, 23.14], [-3.8, 5.26, 24.42], [-1.88, 2.75, 24.08], [-3.77, 2.58, 24.17], [-1.91, 4.05, 25.36], [-5.66, 4.32, 7.19], [-7.55, 5.28, 8.15], [-5.66, 2.82, 8.26], [-7.55, 2.53, 8.09], [-5.66, 1.28, 9.4], [-5.66, 3.9, 9.71], [-0.0, 2.65, 10.9], [-5.66, 0.0, 10.87], [-7.55, 0.02, 10.87], [-5.66, 4.06, 12.28], [-5.66, 1.38, 12.17], [0.0, 0.0, 13.55], [-5.66, 2.67, 13.55], [0.0, 2.67, 13.55], [-5.66, 1.33, 14.88], [-5.66, 4.0, 14.88], [0.0, 2.67, 16.22], [-5.66, 0.0, 16.22], [0.0, 0.0, 16.22], [-5.66, 4.0, 17.55], [-5.66, 1.33, 17.55], [0.0, 0.0, 18.89], [-5.66, 2.67, 18.89], [0.0, 2.67, 18.89], [-5.65, 1.4, 20.31], [-5.66, 4.08, 20.14], [-0.0, 2.65, 21.51], [-5.67, 5.33, 21.59], [-7.55, 0.04, 21.53], [-5.68, 3.85, 22.69], [-5.67, 1.15, 23.14], [-0.02, 5.28, 24.47], [-5.66, 2.75, 24.07], [0.0, 2.53, 24.24], [-5.69, 4.06, 25.33], [-3.34, 4.18, 48.82], [-1.32, 0.43, 48.58], [-6.93, 4.42, 48.38], [-7.1, 2.03, 48.54], [-5.07, 0.62, 48.29], [-6.7, 3.17, 47.96], [-2.9, 3.38, 47.83], [-3.01, 2.03, 47.69], [-2.18, 4.15, 46.83], [-5.88, 2.94, 46.78], [-5.09, 5.12, 45.97], [-5.19, 3.76, 45.83], [-1.42, 3.95, 45.66], [-3.07, 1.15, 45.24], [-0.97, 5.1, 45.09], [-1.24, 2.75, 45.07], [-6.75, 1.37, 44.86], [-4.69, 3.05, 44.78], [-3.07, 0.41, 42.86], [-1.02, 4.05, 42.77], [-6.48, 0.09, 42.62], [-6.82, 2.43, 42.51], [-4.7, 3.8, 42.42], [-6.36, 1.27, 41.97], [-2.56, 1.14, 41.83], [-2.69, 2.48, 41.66], [-1.79, 0.34, 40.91], [-5.65, 1.43, 40.76], [-4.74, 4.64, 40.01], [-4.88, 0.63, 39.84], [-1.07, 0.51, 39.7], [-2.73, 3.32, 39.26], [-0.61, 4.69, 39.16], [-0.95, 1.69, 39.05], [-6.42, 3.07, 38.9], [-4.37, 1.37, 38.82], [-2.75, 4.04, 36.88], [-0.65, 0.41, 36.79], [-6.19, 4.38, 36.6], [-6.41, 2.03, 36.57], [-4.35, 0.64, 36.43], [-6.0, 3.19, 35.99], [-2.21, 3.31, 35.86], [-2.28, 1.96, 35.7], [-1.48, 4.12, 34.93], [-5.26, 2.99, 34.79], [-4.46, 5.15, 34.02], [-4.53, 3.81, 33.86], [-0.75, 3.93, 33.73], [-2.4, 1.14, 33.29], [-0.34, 5.09, 33.15], [-0.56, 2.74, 33.12], [-6.09, 1.37, 32.93], [-3.99, 3.08, 32.84], [-2.33, 0.28, 30.92], [-0.36, 4.02, 30.78], [-5.89, 0.11, 30.76], [-6.1, 2.43, 30.34], [-4.06, 3.89, 30.53], [-5.64, 1.2, 30.0], [-2.07, 1.17, 29.94], [-2.15, 2.52, 30.04], [-1.71, 0.7, 28.64], [-4.81, 1.17, 28.85], [-4.2, 4.31, 28.04], [-4.34, 0.29, 27.8], [-0.68, 0.16, 27.83], [-2.3, 2.83, 27.43], [-0.26, 4.25, 28.13], [-0.26, 0.97, 26.81], [-6.06, 2.81, 27.36], [-4.08, 0.99, 26.65]], "largest_force_eV_per_A": 0.074}, "notes_on_the_results": {"warnings": ["LaAlO₃'s bare levels, and so the dipole, are those of its partly filled plane, and may be far from a real surface's. So may the line-up, where the crystals hardly bond."]}, "run_times": ["structure search with the learned potential PET-MAD and D3 (142 atoms): 486 s on 16 vCPUs (AMD EPYC).", "r²SCAN+rVV10 potentials and edges of a bulk crystal in our DFT code, 2 runs (5 to 36 atoms): 4 to 8 s each on 16 vCPUs (AMD EPYC).", "HSE06 band edges of a bulk crystal in our DFT code (5 atoms): 5 s on 16 vCPUs (AMD EPYC).", "HSE06 band edges of a bulk crystal in our DFT code (36 atoms): 28 s on 60 vCPUs (AMD EPYC).", "r²SCAN+rVV10 relaxation of a slab in our DFT code, 3 runs (70 to 142 atoms): 53 to 198 s each on 16 vCPUs (AMD EPYC, Intel Xeon).", "r²SCAN+rVV10 single point of a slab in our DFT code, 3 runs (70 to 142 atoms): 26 to 254 s each on 16 vCPUs (AMD EPYC, Intel Xeon)."]}